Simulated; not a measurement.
{"formula": "Pd(PO4)(OH)", "space_group": "P-1", "property": "orbital make-up of the electronic states", "method": {"name": "r²SCAN, with Löwdin's projections of the states", "program": "our DFT code", "known_error": "In our tests on 61 crystals, our DFT code and VASP agreed within 0.05 eV on a centre and 1 point on a share nine times in ten, but another choice of orbitals often changes a share by 10 to 60% of itself, and typically moves a centre by 0.1 eV, or by 0.3 for an early metal's d and 0.7 for a metal's p."}, "notes": ["Our DFT code projects the states on free atoms' orbitals, made orthogonal by Löwdin's method, and our own script averages over energy, so counts and shares are approximate.", "A shell's centre is the mean energy of the middle 80% of its filled states, over all its element's atoms, and its marks are the means around their 10% and 90% points. Its count includes its share of the bonds, so a formally empty shell has one too.", "What a shell has below the lowest energy that is counted, as in the 2s bands of N, O and F, is left out, so its count can be short.", "Energies are from the valence-band top, and states are counted down to −12 eV. A shell may have gaps between its marks, so its centre is a mean and needn't be a level. Weight in a distant band can pull a mark far out, and the centre too.", "The shares of the highest filled and the lowest empty state are means over any states that are degenerate with them. Those within 0.3 eV can differ, since a flatter band nearby can outweigh that state.", "The rest of the states lies in shells that aren't named, such as most elements' outer s, or in no orbital, as between the atoms. Most metals' empty p shells aren't projected on, so their neighbours' counts and shares take in part of that weight.", "The remaining notes are on the crystal's structure and ground state.", "In our tests on compounds of Rh, Ir, Pd, Pt or Au with oxygen or a halogen, the gap in r²SCAN was typically 30 to 50% narrower than HSE06's, which may itself be too wide."], "values": {"filled_shells": {"Pd 4d": {"electrons_per_atom": 7.9, "centre_eV": -3.88, "lower_mark_eV": -7.2, "upper_mark_eV": -0.9}, "H 1s": {"electrons_per_atom": 0.3, "centre_eV": -6.59, "lower_mark_eV": -7.9, "upper_mark_eV": -3.0}, "P 3p": {"electrons_per_atom": 1.0, "centre_eV": -5.43, "lower_mark_eV": -7.3, "upper_mark_eV": -2.2}, "O 2p": {"electrons_per_atom": 4.9, "centre_eV": -3.48, "lower_mark_eV": -7.2, "upper_mark_eV": -0.8}}, "shares_within_0.3_eV_of_the_valence_band_top_percent": {"O 2p": 78, "Pd 4d": 20, "the rest": 2}, "shares_within_0.3_eV_of_the_conduction_band_bottom_percent": {"Pd 4d": 46, "O 2p": 43, "P 3p": 1, "the rest": 10}, "shares_of_the_highest_filled_state_percent": {"O 2p": 80, "Pd 4d": 19, "the rest": 1}, "shares_of_the_lowest_empty_state_percent": {"Pd 4d": 47, "O 2p": 41, "P 3p": 1, "the rest": 10}}, "structure": {"cell": {"a": 5.123, "b": 5.215, "c": 7.181, "alpha": 108.61, "beta": 107.2, "gamma": 99.17}, "sites": [["Pd", "1a", 0, 0, 0], ["Pd", "1h", 0.5, 0.5, 0.5], ["H", "2i", 0.0187, 0.6468, 0.6881], ["P", "2i", 0.4295, 0.0878, 0.7543], ["O", "2i", 0.1329, 0.3607, 0.2521], ["O", "2i", 0.2448, 0.8219, 0.1566], ["O", "2i", 0.3071, 0.7603, 0.6403], ["O", "2i", 0.3115, 0.1778, 0.9311], ["O", "2i", 0.324, 0.2261, 0.5975]], "relaxed_in": "r²SCAN", "starting_structure": "a guess, made by putting other elements into another crystal's structure, and relaxing or resizing it with learned potentials"}, "ground_state": {"method": "r²SCAN", "program": "our DFT code", "energy_above_hull_meV_per_atom": 0, "magnetic_order": "none"}, "run_times": {"this_property": ["Our DFT code, r²SCAN single point with density of states (16 atoms, 144 k-points, 1,296-point k-mesh for the density of states): 45 s on 16 vCPUs (Intel Xeon)."]}}